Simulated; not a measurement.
{"title": "Electromigration barriers: the Pt antisite with a vacancy in Pt2Al3", "crystal": {"formula": "Pt2Al3", "structure": "space group P-3m1", "space group": "P-3m1 (164)", "r²SCAN conventional cell's edges in Å, and its angles": [4.212, 4.212, 5.192, 90.0, 90.0, 120.0]}, "method": "Plane-wave PAW DFT in our DFT code, in a periodic cell of 135 sites, at the perfect crystal's lattice at 0 K, with no spin–orbit coupling or zero-point energy. The learned potential PET-MAD proposed the starting structures, and gives none of the values. Structures and vibrations are r²SCAN's, without spin, with 0.25 eV of Gaussian smearing and k-points about 0.25 Å⁻¹ apart. Energies are single points on an interpolated mesh that is three times as fine, extrapolated from 0.15 eV of smearing to none, each with a search for lower electronic and magnetic states at 0.40 Å⁻¹. PBEsol and RPBE take those structures, scaled to their own volumes of the crystal. The smooth cutoff's middle is 570 eV in r²SCAN and 360 eV in the others. Each energy is corrected to zero pressure, by r²SCAN's stress and bulk modulus. The vibrations of form 2, form 3, the saddle of hop 5, the saddle of hop 6 and the saddle of hop 11 were run separately, in 132 minutes on an H100, and aren't among its listed runs.", "lab_check": "This method missed its lab check. The main method differed from the measured values of 12 energies of vacancies' formation and migration by 12% on average; 5 elements' activation energies of self-diffusion by 3% on average; 5 elements' diffusion coefficients at high temperatures by a factor of 6.9 on average (all too low); 7 tracers' activation energies in compounds by 27% on average (5 too high); and 4 tracers' diffusion coefficients in compounds by a factor of 110 on average (all too low). Those are in Al, Co, Cu, Mo, MoSi2, Ni2Si, Ni3Al, NiAl, TiAl and W, and we found no firm value for Ru, Rh or Ir. Only the compounds' tracers were outside our limits. Compounds were taken as exactly stoichiometric, though a slight excess of one element can move their energies by more than these misses.", "our_tests": "In r²SCAN, in five or six crystals of high symmetry, cells of over twice the size moved 24 single defects' formation energies by 2% on average (0.13 eV at most), and 10 vacancies' barriers by 2% (0.08 eV). One of those cells' 9 searches for an interstitial missed its lowest form, by 0.2 eV. Denser k-points moved such energies by under 1% on average, and prefactors by up to threefold. A second search, on another potential, repeated 20 of 20 defects' barriers, and VASP's single points differed on 13 by under 1% on average (0.04 eV at most). A search can still miss a lower form or route. ", "about": "As this defect travels it carries 2 Al atoms the other way and 1 Pt atom with it. A migration barrier is the highest saddle of the lowest route found on which the defect advances without end, over the lowest form that has the same atoms, which needn't lie on that route. How much it carries depends on its number too, so the activation energy adds its formation energy, with atoms taken from or given to the bulk. That is an effective energy at 300 °C, with the chemical potentials that the bulk's single defects set at the exact composition. Rates are from classical harmonic transition-state theory, with the forms in equilibrium with each other, and are poor for barriers under about 0.15 eV. All methods use r²SCAN's vibrations of all the free atoms, in which any mode under 1.0 THz counts as that, but for a saddle's unstable one. Diffusion is that of a walk on the listed hops. A hop with no prefactor of its own takes that of r²SCAN's limiting one, and a form with no vibrations of its own takes the entropy of r²SCAN's lowest. The walk's count of parallel paths can be threefold off. The temperatures stand for a working chip, an accelerated test and the hottest step in making its wiring, at zero pressure. The current's force isn't calculated here. Lengths are in Å, volumes in Å³, charges in e and moments in μB. Directions have three indices. Bader charges are rough, and are left out where the program found their basins unstable. In r²SCAN the Pt antisite with a vacancy rests at 0 K as 2 × Al vacancy and Pt interstitial, which is 0.32 eV lower, and its barrier counts from there.", "search": {"about": "The potential tried hops of near atoms of either element into an empty site, and of two in a chain where one alone fell back. The defect had to stay within about 5 Å across, with at most three further misplaced atoms or empty sites. It sought no saddle over 7 eV. r²SCAN screened the likely hops by single points, and refined the lowest routes by climbing-image elastic bands.", "on the potential": {"forms": 298, "elastic bands": 627}, "in r²SCAN": {"single points": 55, "relaxations": 10, "elastic bands": 13}}, "effective formation energy of its lowest form, eV": {"r²SCAN": 4.09, "PBEsol": 4.15, "RPBE": 3.66, "spread": "0.49 eV, or 12% of their mean size"}, "binding energy of form 1 against its parts far apart (2 × Al vacancy and Pt interstitial), in eV, positive if bound": {"r²SCAN": 0.83, "PBEsol": 0.72, "RPBE": 0.63}, "supercell": [[12.636, 0.0, 0.0], [-6.318, 10.9431, 0.0], [0.0, 0.0, 15.5747]], "perfect crystal, in r²SCAN": {"Al": {"mean Bader charge": 2.13, "mean Bader volume": 5.7}, "Pt": {"mean Bader charge": -3.2, "mean Bader volume": 31.3}}, "forms, with energies over each method's lowest": [{"form": 1, "energy, eV": {"r²SCAN": 0.0, "PBEsol": 0.0, "RPBE": 0.0}, "in r²SCAN": {"parts": [{"part": "Al vacancy", "site's multiplicity and symmetry": "1, -3m.", "neighbours": {"Pt": "3 at 2.55, 4 at 2.59", "Al": "3 at 2.97, 3 at 3.07"}, "neighbours in the perfect cell": {"Pt": "6 at 2.58", "Al": "6 at 3.04"}, "neighbours' mean Bader charges": {"Pt": -2.6, "Al": 2.12}}, {"part": "Al vacancy", "site's multiplicity and symmetry": "1, -3m.", "neighbours": {"Pt": "3 at 2.55, 3 at 2.59", "Al": "3 at 2.97, 3 at 3.07"}, "neighbours in the perfect cell": {"Pt": "6 at 2.58", "Al": "6 at 3.04"}, "neighbours' mean Bader charges": {"Pt": -2.8, "Al": 2.12}}, {"part": "Pt interstitial", "neighbours": {"Al": "6 at 2.61", "Pt": "6 at 2.95"}, "Bader charge": -1.4, "Bader volume": 22.3}], "the parts' distances from each other": [5.19, 2.59, 2.6], "structure": {"elements, in order": "Al79Pt55", "positions": [[0.0043, 0.0135, -0.0009], [2.106, 1.1602, 1.7912], [0.0095, 0.0106, 5.1924], [0.0049, 2.4348, 8.5513], [2.106, 1.2854, 6.9967], [0.0008, 0.0014, 10.3831], [0.06, 2.4663, 13.7693], [2.106, 1.2216, 12.2148], [-2.092, 3.6447, -0.0008], [-2.0692, 6.0583, 3.3764], [-0.0477, 4.8912, 1.7915], [-2.0921, 3.651, 5.1923], [-2.0835, 6.0665, 8.5443], [0.0596, 4.8292, 6.9968], [-2.1044, 3.6477, 10.3832], [-2.0742, 6.0611, 13.7515], [0.0051, 4.8608, 12.2148], [-4.2119, 7.2954, -0.0294], [-4.2121, 9.7693, 3.3762], [-2.1097, 8.509, 1.8445], [-4.2121, 7.2957, 5.1449], [-4.212, 9.7534, 8.5441], [-2.1027, 8.5135, 7.0243], [-4.212, 7.2954, 10.3667], [-4.2119, 9.7638, 13.7515], [-2.1146, 8.5063, 12.218], [4.2078, 0.0135, -0.0009], [4.2602, 2.4042, 3.4001], [6.2817, 1.2369, 1.8152], [4.2024, 0.0106, 5.1923], [4.2071, 2.4347, 8.5513], [6.2863, 1.2342, 7.0146], [4.2112, 0.0014, 10.383], [4.1522, 2.4663, 13.7693], [6.2955, 1.2289, 12.222], [4.2599, 4.8915, 1.7915], [2.1059, 6.1345, 3.3999], [-0.0481, 2.4042, 3.4001], [2.106, 6.0738, 8.5513], [4.1521, 4.8292, 6.9967], [2.106, 3.6477, 10.3831], [2.1061, 6.0105, 13.7694], [4.2071, 4.8608, 12.2148], [0.0098, 7.2848, -0.0008], [0.0039, 9.7294, 3.3469], [2.106, 8.4688, 1.8152], [0.0042, 7.2817, 5.1922], [0.0087, 9.7323, 8.5482], [2.106, 8.4747, 7.0146], [0.0008, 7.2941, 10.3831], [-0.0034, 9.7253, 13.7419], [2.106, 8.4853, 12.2219], [8.424, 0.0001, 0.0464], [8.424, 2.4275, 3.347], [10.5666, 1.2369, 1.8153], [8.424, -0.0001, 5.2209], [8.424, 2.4218, 8.5482], [10.5617, 1.2342, 7.0147], [8.424, 0.0, 10.3994], [8.424, 2.4357, 13.742], [10.5526, 1.2289, 12.222], [6.3042, 3.6447, -0.0008], [6.2813, 6.0584, 3.3764], [8.4241, 4.8682, 1.8446], [6.3041, 3.6509, 5.1922], [6.2954, 6.0665, 8.5443], [8.424, 4.8595, 7.0244], [6.3165, 3.6477, 10.3831], [6.2864, 6.0612, 13.7515], [8.424, 4.8737, 12.218], [4.2024, 7.2849, -0.0008], [4.2081, 9.7294, 3.347], [6.3217, 8.5091, 1.8445], [4.2077, 7.2818, 5.1922], [4.2033, 9.7323, 8.5482], [6.3147, 8.5134, 7.0243], [4.2113, 7.2941, 10.3831], [4.2155, 9.7253, 13.7419], [6.3267, 8.5063, 12.218], [0.0278, 2.4478, 0.8753], [2.106, 1.2481, 4.3159], [-0.0051, 2.429, 6.0593], [2.106, 1.2189, 9.5156], [0.0026, 2.4332, 11.2504], [2.1061, 1.2101, 14.7069], [-2.1283, 6.0925, 0.8765], [0.028, 4.8474, 4.316], [-2.1075, 6.0804, 6.0594], [0.0026, 4.8622, 9.5159], [-2.1065, 6.0798, 11.249], [-0.0048, 4.8663, 14.7069], [-4.212, 9.7012, 0.8764], [-2.1057, 8.5115, 4.3335], [-4.212, 9.7263, 6.059], [-2.106, 8.5114, 9.5132], [-4.212, 9.7267, 11.249], [-2.1086, 8.5098, 14.7086], [4.1843, 2.4481, 0.8753], [6.3405, 1.2029, 4.315], [4.217, 2.4291, 6.0592], [6.3185, 1.2156, 9.5172], [4.2095, 2.4333, 11.2503], [6.3189, 1.2154, 14.7072], [2.1061, 6.0471, 0.8754], [4.184, 4.8475, 4.316], [2.1059, 6.0852, 6.0592], [4.2095, 4.8622, 9.5157], [2.1061, 6.0767, 11.2504], [4.2171, 4.8664, 14.7069], [-0.0002, 9.727, 0.8579], [2.106, 8.5371, 4.315], [0.0027, 9.7288, 6.0575], [2.106, 8.5119, 9.5171], [0.0, 9.7273, 11.2529], [2.1061, 8.5127, 14.7069], [8.4241, 2.4322, 0.858], [10.5076, 1.203, 4.3151], [8.424, 2.4287, 6.0575], [10.5296, 1.2157, 9.5172], [8.424, 2.4318, 11.253], [10.5291, 1.2153, 14.7071], [6.3405, 6.0926, 0.8765], [8.424, 4.8635, 4.3336], [6.3193, 6.0803, 6.0593], [8.424, 4.8636, 9.5133], [6.3185, 6.0798, 11.2491], [8.4241, 4.8667, 14.7086], [4.2122, 9.727, 0.858], [6.3176, 8.5115, 4.3335], [4.2093, 9.7288, 6.0576], [6.3181, 8.5113, 9.5132], [4.212, 9.7272, 11.2529], [6.3207, 8.5098, 14.7086], [2.1062, 3.6467, 2.5949]]}}}, {"form": 2, "energy, eV": {"r²SCAN": 0.16, "PBEsol": 0.12, "RPBE": 0.13}, "in r²SCAN": {"parts": [{"part": "Al vacancy", "site's multiplicity and symmetry": "2, 3m."}, {"part": "Al vacancy", "site's multiplicity and symmetry": "1, -3m."}, {"part": "Pt interstitial", "neighbours": {"Al": "2 at 2.57, 2 at 2.65, 2 at 2.67", "Pt": "1 at 2.89, 2 at 2.97, 2 at 2.98, 1 at 3.03"}}], "the parts' distances from each other": [4.15, 2.47, 2.58], "its vibrations' entropy over form 1's, with thermal expansion, in k": 0.7, "its share of these defects at 300 °C": 0.29}}, {"form": 3, "energy, eV": {"r²SCAN": 0.32, "PBEsol": 0.23, "RPBE": 0.23}, "in r²SCAN": {"parts": [{"part": "Al vacancy", "site's multiplicity and symmetry": "1, -3m."}, {"part": "Pt on Al's site", "site's multiplicity and symmetry": "2, 3m."}], "the parts' distances from each other, from an antisite's lattice site": [4.15], "its vibrations' entropy over form 1's, with thermal expansion, in k": 3.2, "its share of these defects at 300 °C": 0.13}}, {"form": 4, "energy, eV": {"r²SCAN": 0.34, "PBEsol": 0.31, "RPBE": 0.27}, "in r²SCAN": {"parts": [{"part": "Al vacancy", "site's multiplicity and symmetry": "1, -3m."}, {"part": "Al vacancy", "site's multiplicity and symmetry": "1, -3m."}, {"part": "Pt interstitial", "neighbours": {"Al": "3 at 2.63, 3 at 2.65, 1 at 2.71", "Pt": "1 at 2.93, 2 at 2.95, 3 at 2.98"}}], "the parts' distances from each other": [4.21, 2.57, 4.93]}}, {"form": 5, "energy, eV": {"r²SCAN": 0.44, "PBEsol": 0.4, "RPBE": 0.39}, "in r²SCAN": {"parts": [{"part": "Al vacancy", "site's multiplicity and symmetry": "1, -3m."}, {"part": "Al vacancy", "site's multiplicity and symmetry": "2, 3m."}, {"part": "Pt interstitial", "neighbours": {"Al": "2 at 2.58, 2 at 2.64, 1 at 2.68, 1 at 2.71", "Pt": "2 at 2.91, 2 at 2.98, 2 at 3.04"}}], "the parts' distances from each other": [3.04, 2.54, 2.45]}}, {"form": 6, "energy, eV": {"r²SCAN": 0.58, "PBEsol": 0.55, "RPBE": 0.49}, "in r²SCAN": {"parts": [{"part": "Al vacancy", "site's multiplicity and symmetry": "1, -3m."}, {"part": "Pt on Al's site", "site's multiplicity and symmetry": "1, -3m."}], "the parts' distances from each other, from an antisite's lattice site": [4.21]}}, {"form": 7, "energy, eV": {"r²SCAN": 0.61, "PBEsol": 0.57, "RPBE": 0.5}, "in r²SCAN": {"parts": [{"part": "Al vacancy", "site's multiplicity and symmetry": "1, -3m."}, {"part": "Pt on Al's site", "site's multiplicity and symmetry": "1, -3m."}], "the parts' distances from each other, from an antisite's lattice site": [5.19]}}, {"form": 8, "energy, eV": {"r²SCAN": 0.69, "PBEsol": 0.55, "RPBE": 0.58}, "in r²SCAN": {"parts": [{"part": "Al vacancy", "site's multiplicity and symmetry": "1, -3m."}, {"part": "Al vacancy", "site's multiplicity and symmetry": "2, 3m."}, {"part": "Pt interstitial", "neighbours": {"Al": "3 at 2.63, 2 at 2.64, 1 at 2.69, 1 at 2.79", "Pt": "1 at 2.87, 5 at 2.96"}}], "the parts' distances from each other": [5.2, 2.59, 4.91]}}, {"form": 9, "energy, eV": {"r²SCAN": 1.01, "PBEsol": 0.89, "RPBE": 0.86}, "in r²SCAN": {"parts": [{"part": "Al vacancy", "site's multiplicity and symmetry": "2, 3m."}, {"part": "Pt on Al's site", "site's multiplicity and symmetry": "2, 3m."}], "the parts' distances from each other, from an antisite's lattice site": [2.87]}}], "hops, with energies likewise": [{"hop": 1, "from form": 6, "to form": 6, "moves": ["Pt goes 0.8 Å along about ⟨001⟩"], "saddle, eV": {"r²SCAN": 0.64, "PBEsol": 0.61, "RPBE": 0.54}}, {"hop": 2, "from form": 1, "to form": 7, "moves": ["Pt goes 2.17 Å along about ⟨001⟩, from off the sites to Al's site"], "saddle, eV": {"r²SCAN": 0.99, "PBEsol": 0.95, "RPBE": 0.82}}, {"hop": 3, "from form": 4, "to form": 6, "moves": ["Pt goes 2.17 Å along about ⟨001⟩, from off the sites to Al's site"], "saddle, eV": {"r²SCAN": 1.09, "PBEsol": 1.04, "RPBE": 0.9}}, {"hop": 4, "from form": 8, "to form": 2, "moves": ["Al goes 2.37 Å along about ⟨211⟩, from Al's site to Al's site"], "saddle, eV": {"r²SCAN": 1.16, "PBEsol": 0.99, "RPBE": 0.98}}, {"hop": 5, "from form": 3, "to form": 2, "moves": ["Pt goes 2.42 Å, from Al's site to off the sites"], "saddle, eV": {"r²SCAN": 1.23, "PBEsol": 1.19, "RPBE": 1.02}, "r²SCAN Vineyard prefactor from form 1, THz": 1.8}, {"hop": 6, "from form": 2, "to form": 5, "moves": ["Al goes 2.79 Å along about ⟨12-1⟩, from Al's site to Al's site"], "saddle, eV": {"r²SCAN": 1.26, "PBEsol": 1.13, "RPBE": 1.08}, "r²SCAN Vineyard prefactor from form 1, THz": 8.1}, {"hop": 7, "from form": 3, "to form": 9, "moves": ["Al goes 2.83 Å along about ⟨211⟩, from Al's site to Al's site"], "saddle, eV": {"r²SCAN": 1.34, "PBEsol": 1.18, "RPBE": 1.14}, "r²SCAN Vineyard prefactor from form 1, THz": 9.2}, {"hop": 8, "from form": 2, "to form": 7, "moves": ["Al goes 3.0 Å along about ⟨211⟩, from Al's site to Al's site", "Pt goes 2.15 Å along about ⟨001⟩, from off the sites to Al's site"], "saddle, eV": {"r²SCAN": 1.45, "PBEsol": 1.37, "RPBE": 1.23}, "r²SCAN Vineyard prefactor from form 1, THz": 2.1}, {"hop": 9, "from form": 6, "to form": 6, "moves": ["Pt goes 2.32 Å, from Pt's site to Al's site", "Pt goes 2.32 Å, from Al's site to Pt's site"], "saddle, eV": {"r²SCAN": 1.36, "PBEsol": 1.27, "RPBE": 1.23}, "note": "To within 0.15 Å, its saddle is also that of hop 10, and they share its rate in the diffusion."}, {"hop": 10, "from form": 6, "to form": 6, "moves": ["Pt goes 2.61 Å, from Al's site to Pt's site", "Pt goes 2.44 Å, from Pt's site to Al's site"], "saddle, eV": {"r²SCAN": 1.36, "PBEsol": 1.27, "RPBE": 1.23}, "note": "To within 0.15 Å, its saddle is also that of hop 9, and they share its rate in the diffusion."}, {"hop": 11, "from form": 4, "to form": 8, "moves": ["Al goes 2.8 Å along about ⟨12-1⟩, from Al's site to Al's site"], "saddle, eV": {"r²SCAN": 1.47, "PBEsol": 1.28, "RPBE": 1.24}, "r²SCAN Vineyard prefactor from form 1, THz": 12.0}, {"hop": 12, "from form": 4, "to form": 5, "moves": ["Al goes 2.78 Å along about ⟨211⟩, from Al's site to Al's site"], "saddle, eV": {"r²SCAN": 1.46, "PBEsol": 1.33, "RPBE": 1.25}, "r²SCAN Vineyard prefactor from form 1, THz": 13.0}], "directions": {"in the basal plane": {"the hops in one period of r²SCAN's route, each in some orientation and sense": [7, 7, 5, 6, 6, 5], "limiting hop": {"r²SCAN": 7, "PBEsol": 5, "RPBE": 7}, "migration barrier, eV": {"r²SCAN": 1.34, "PBEsol": 1.19, "RPBE": 1.14, "spread": "0.21 eV, or 17% of their mean size"}, "form 1 isn't on this route, whose barrier from its own lowest form is, in eV": {"r²SCAN": 1.19, "PBEsol": 1.07, "RPBE": 1.0}, "each method's limiting saddle over the plain Pt antisite with a vacancy, eV": {"r²SCAN": 1.02, "PBEsol": 0.96, "RPBE": 0.91}, "activation energy, with its formation, eV": {"r²SCAN": 5.43, "PBEsol": 5.34, "RPBE": 4.8, "spread": "0.63 eV, or 12% of their mean size"}, "r²SCAN migration volume": 8.6, "rates": {"r²SCAN unstable mode, i THz": 2.7, "r²SCAN Vineyard prefactor from form 1, in the fixed cell, THz": 9.2, "prefactor with thermal expansion, as used, THz": 220.0, "prefactor in a method with another limiting hop or lowest form, from r²SCAN's vibrations of those, with thermal expansion, as used, THz": {"PBEsol": 50.0}, "log10 of the passages over one such saddle each way, per second, over the number of defects in the lowest form": {"100 °C": {"r²SCAN": -3.8, "PBEsol": -2.4, "RPBE": -1.0, "spread": 2.8}, "300 °C": {"r²SCAN": 2.5, "PBEsol": 3.2, "RPBE": 4.3, "spread": 1.8}, "400 °C": {"r²SCAN": 4.3, "PBEsol": 4.8, "RPBE": 5.8, "spread": 1.5}}}, "log10 of the defect's own diffusion coefficient at 300 °C, in cm²/s": {"r²SCAN": -12.8, "PBEsol": -12.2, "RPBE": -11.3}, "limiting saddle, in r²SCAN": {"moving atoms": [{"element": "Al", "off the straight line": 0.53, "neighbours": {"Pt": "1 at 2.41, 1 at 2.43, 1 at 2.63, 1 at 2.79, 1 at 2.96", "Al": "1 at 2.74, 1 at 2.85"}, "Bader charge": 2.03, "Bader volume": 6.9}], "structure": {"elements, in order": "Al79Pt55", "positions": [[0.2604, 0.2269, 0.9968], [-0.0169, 0.062, 4.9988], [0.0042, 2.436, 8.5418], [2.0965, 1.2134, 7.0249], [0.0057, 0.0064, 10.3693], [0.0172, 2.3956, 13.7027], [2.1149, 1.2123, 12.2328], [-2.1331, 3.6806, -0.0987], [-2.0925, 6.0796, 3.3533], [0.0071, 4.7577, 1.8754], [-2.0707, 3.6077, 5.0772], [-2.1031, 6.0755, 8.5485], [0.0019, 4.8466, 7.0212], [-2.1026, 3.6522, 10.3855], [-2.0857, 6.113, 13.7317], [0.0085, 4.8767, 12.1996], [-4.2033, 7.284, -0.0247], [-4.1673, 9.8022, 3.3231], [-2.0898, 8.5002, 1.8354], [-4.2124, 7.2948, 5.1761], [-4.2071, 9.73, 8.5498], [-2.1218, 8.498, 7.0205], [-4.2118, 7.3034, 10.3849], [-4.2298, 9.7585, 13.7655], [-2.1086, 8.5283, 12.2218], [4.1695, 0.0399, 0.1022], [4.1206, 2.3574, 3.3004], [6.3116, 1.2287, 1.8346], [4.2248, -0.0206, 5.2014], [4.2105, 2.4315, 8.5542], [6.3122, 1.224, 7.0274], [4.2134, 0.0017, 10.3823], [4.181, 2.4115, 13.7636], [6.3166, 1.2227, 12.2222], [2.142, 3.6207, 0.0715], [2.1007, 6.0861, 3.348], [4.2153, 4.8494, 1.8445], [2.0682, 3.6128, 5.0472], [2.1076, 6.0776, 8.5472], [4.2076, 4.8508, 7.0214], [2.1112, 3.6515, 10.3847], [2.1159, 6.0991, 13.7362], [4.2181, 4.8626, 12.2187], [0.016, 7.3068, 0.0081], [0.0063, 9.7286, 3.3526], [2.1418, 8.5314, 1.8156], [0.0013, 7.276, 5.1951], [0.0012, 9.7257, 8.5519], [2.1176, 8.5002, 7.0172], [0.0049, 7.3, 10.3927], [0.0057, 9.7341, 13.7493], [2.1291, 8.5293, 12.2277], [8.4596, 0.0087, 0.0062], [8.3728, 2.4282, 3.3663], [10.5504, 1.3408, 1.8811], [8.3812, -0.0219, 5.2204], [8.4222, 2.4337, 8.5579], [10.5455, 1.2219, 7.0286], [8.4282, 0.0019, 10.3827], [8.4395, 2.4107, 13.7423], [10.5309, 1.2176, 12.2084], [6.3259, 3.652, -0.0313], [6.315, 6.0671, 3.3743], [8.4404, 4.8675, 1.8366], [6.3085, 3.6488, 5.1877], [6.3191, 6.0841, 8.546], [8.4247, 4.8567, 7.0247], [6.3167, 3.651, 10.3859], [6.3103, 6.1245, 13.7459], [8.4224, 4.8678, 12.2158], [4.2262, 7.3287, 0.0088], [4.1968, 9.7195, 3.3596], [6.3474, 8.4596, 1.8465], [4.2177, 7.2893, 5.1907], [4.2122, 9.7297, 8.5497], [6.3191, 8.5235, 7.0195], [4.2177, 7.3029, 10.3828], [4.2607, 9.7617, 13.7616], [6.3247, 8.5274, 12.2186], [-0.0486, 2.5863, 0.6112], [2.2013, 1.1651, 4.4557], [-0.0001, 2.4345, 6.0638], [2.112, 1.2175, 9.5219], [0.0069, 2.4368, 11.2328], [2.1037, 1.1989, 14.7177], [-2.0907, 6.0743, 0.868], [-0.0018, 4.9078, 4.3496], [-2.1198, 6.0649, 6.0651], [0.0036, 4.8729, 9.5168], [-2.1125, 6.0883, 11.2376], [0.0159, 4.9491, 14.656], [-4.1799, 9.634, 0.8439], [-2.0883, 8.4987, 4.3257], [-4.221, 9.6951, 6.0669], [-2.0994, 8.5128, 9.5172], [-4.208, 9.7317, 11.2527], [-2.0855, 8.5231, 14.7077], [4.2991, 2.4852, 0.8366], [6.2999, 1.2124, 4.327], [4.2307, 2.4457, 6.0726], [6.3175, 1.2129, 9.5254], [4.2137, 2.4337, 11.2588], [6.3386, 1.2063, 14.7031], [2.1169, 6.0783, 0.8666], [4.1975, 4.8518, 4.3316], [2.1182, 6.0717, 6.0644], [4.2171, 4.8667, 9.518], [2.12, 6.0931, 11.238], [4.2187, 4.896, 14.6954], [0.0103, 9.7435, 0.8658], [2.1001, 8.4991, 4.3126], [-0.004, 9.7118, 6.067], [2.1063, 8.5144, 9.5136], [0.0079, 9.7284, 11.2527], [2.1354, 8.5329, 14.7268], [8.4257, 2.4489, 0.8755], [10.3623, 1.16, 4.3958], [8.4018, 2.4484, 6.0849], [10.5297, 1.2196, 9.5193], [8.4226, 2.4383, 11.2444], [10.5034, 1.2164, 14.6793], [6.322, 6.0665, 0.8822], [8.4351, 4.8544, 4.3305], [6.3194, 6.0788, 6.0572], [8.4227, 4.8696, 9.5195], [6.3198, 6.087, 11.2476], [8.4148, 4.8777, 14.6956], [4.3314, 9.8169, 0.8795], [6.3202, 8.5201, 4.3345], [4.2176, 9.7124, 6.0688], [6.3221, 8.5161, 9.518], [4.219, 9.7312, 11.2449], [6.3209, 8.5104, 14.6951], [0.0023, 2.1597, 3.2187]]}}}, "along c": {"the hops in one period of r²SCAN's route, each in some orientation and sense": [12, 6, 8, 2, 2, 8, 6, 12, 3, 10, 3], "limiting hop": {"r²SCAN": 12, "PBEsol": 8, "RPBE": 11}, "migration barrier, eV": {"r²SCAN": 1.46, "PBEsol": 1.37, "RPBE": 1.24, "spread": "0.22 eV, or 16% of their mean size"}, "each method's limiting saddle over the plain Pt antisite with a vacancy, eV": {"r²SCAN": 1.14, "PBEsol": 1.14, "RPBE": 1.01}, "activation energy, with its formation, eV": {"r²SCAN": 5.55, "PBEsol": 5.52, "RPBE": 4.9, "spread": "0.64 eV, or 12% of their mean size"}, "r²SCAN migration volume": 2.8, "rates": {"r²SCAN unstable mode, i THz": 4.6, "r²SCAN Vineyard prefactor from form 1, in the fixed cell, THz": 13.0, "prefactor with thermal expansion, as used, THz": 35.0, "prefactor in a method with another limiting hop or lowest form, from r²SCAN's vibrations of those, with thermal expansion, as used, THz": {"PBEsol": 75.0, "RPBE": 54.0}, "log10 of the passages over one such saddle each way, per second, over the number of defects in the lowest form": {"100 °C": {"r²SCAN": -6.2, "PBEsol": -4.6, "RPBE": -3.0, "spread": 3.2}, "300 °C": {"r²SCAN": 0.7, "PBEsol": 1.9, "RPBE": 2.8, "spread": 2.1}, "400 °C": {"r²SCAN": 2.6, "PBEsol": 3.6, "RPBE": 4.4, "spread": 1.8}}}, "log10 of the defect's own diffusion coefficient at 300 °C, in cm²/s": {"r²SCAN": -13.7, "PBEsol": -13.1, "RPBE": -12.0}, "limiting saddle, in r²SCAN": {"moving atoms": [{"element": "Al", "off the straight line": 0.54, "neighbours": {"Pt": "2 at 2.36, 1 at 2.70", "Al": "1 at 2.91, 1 at 2.93, 1 at 3.00, 1 at 3.02"}, "Bader charge": 1.91, "Bader volume": 8.2}], "structure": {"elements, in order": "Al79Pt55", "positions": [[0.0092, 0.0046, 0.0311], [2.2222, 1.1543, 1.8605], [0.029, 0.0154, 5.223], [0.0119, 2.4311, 8.5546], [2.1407, 1.3071, 6.9796], [0.0045, 0.0012, 10.3743], [0.0047, 2.4294, 13.7488], [2.115, 1.2185, 12.2175], [-2.1021, 3.6365, 0.0151], [-2.131, 6.0278, 3.389], [-0.0602, 4.8885, 1.8324], [-2.1239, 3.6492, 5.2091], [-2.1149, 6.0544, 8.5407], [0.0428, 4.8333, 7.0119], [-2.1098, 3.6454, 10.3779], [-2.1064, 6.0786, 13.7461], [-0.0027, 4.8629, 12.2159], [-4.2125, 7.297, -0.0001], [-4.2173, 9.7647, 3.3763], [-2.118, 8.4912, 1.8445], [-4.2319, 7.2643, 5.1678], [-4.2152, 9.7586, 8.5378], [-2.1014, 8.5176, 7.0273], [-4.2132, 7.2926, 10.3625], [-4.2088, 9.7308, 13.7419], [-2.1111, 8.5079, 12.2131], [4.2214, 0.0174, 0.0219], [5.5705, 3.2064, 3.8192], [6.2859, 1.1845, 1.8595], [4.2053, 0.0462, 5.1106], [4.2043, 2.4434, 8.5277], [6.2747, 1.2921, 6.9872], [4.2106, 0.0041, 10.3751], [4.2137, 2.4418, 13.7719], [6.3057, 1.2217, 12.2204], [2.1239, 3.644, -0.0401], [2.0506, 6.1588, 3.4017], [-0.05, 2.3939, 3.4111], [2.1079, 6.064, 8.5541], [4.1871, 4.813, 6.9826], [2.1053, 3.6474, 10.3938], [2.1042, 6.0829, 13.7427], [4.2112, 4.8637, 12.2128], [-0.0063, 7.2913, 0.0024], [-0.0104, 9.6774, 3.3514], [2.111, 8.5141, 1.8271], [-0.012, 7.2776, 5.2127], [0.0014, 9.7438, 8.5455], [2.0906, 8.4674, 7.0288], [-0.0038, 7.2961, 10.3669], [-0.0096, 9.7306, 13.7439], [2.1046, 8.509, 12.212], [8.42, -0.0003, 0.0393], [8.446, 2.3985, 3.3713], [10.539, 1.214, 1.8289], [8.4601, -0.0188, 5.2876], [8.417, 2.4214, 8.5493], [10.5463, 1.2516, 7.0228], [8.4189, 0.0024, 10.3731], [8.4256, 2.4359, 13.7489], [10.5356, 1.2177, 12.2136], [6.3265, 3.653, 0.0108], [6.2719, 6.0878, 3.3947], [8.4032, 4.8507, 1.8385], [4.2538, 4.9186, 1.833], [6.2933, 6.0571, 8.542], [8.3617, 4.8171, 7.0005], [6.3119, 3.6453, 10.3925], [6.323, 6.0847, 13.7406], [8.4227, 4.8661, 12.2132], [4.2081, 7.3053, 0.0022], [4.2142, 9.7229, 3.3525], [6.328, 8.5136, 1.8366], [4.2148, 7.3094, 5.2393], [4.2134, 9.7295, 8.5495], [6.3309, 8.4762, 7.0168], [4.2111, 7.2935, 10.3747], [4.2227, 9.7237, 13.7413], [6.3225, 8.5117, 12.2087], [0.0115, 2.4321, 0.8847], [2.0564, 1.2239, 4.3345], [-0.0185, 2.4401, 6.0768], [2.1112, 1.2229, 9.5118], [0.0029, 2.4295, 11.2558], [2.1168, 1.2209, 14.7298], [-2.1229, 6.0732, 0.8734], [0.0051, 4.841, 4.3243], [-2.1254, 6.0731, 6.0583], [-0.0056, 4.8619, 9.5273], [-2.1087, 6.0789, 11.2524], [0.0036, 4.8608, 14.7177], [-4.201, 9.7232, 0.8631], [-2.1247, 8.492, 4.3294], [-4.1984, 9.7152, 6.0595], [-2.1103, 8.5091, 9.5185], [-4.212, 9.7299, 11.2473], [-2.1101, 8.5102, 14.7105], [4.2568, 2.4736, 0.9198], [6.4244, 1.0724, 4.36], [4.225, 2.4418, 6.0296], [6.3072, 1.222, 9.5079], [4.2102, 2.4329, 11.2574], [6.3121, 1.223, 14.7234], [2.0956, 6.0823, 0.8773], [4.0868, 4.9654, 4.3533], [2.0831, 6.0871, 6.0779], [4.206, 4.859, 9.5181], [2.1021, 6.0804, 11.2519], [4.2131, 4.8809, 14.7153], [-0.0018, 9.7136, 0.8523], [2.1062, 8.5328, 4.3202], [-0.0015, 9.7015, 6.0704], [2.1069, 8.5137, 9.5261], [-0.0036, 9.7312, 11.2544], [2.1025, 8.5164, 14.7008], [8.4341, 2.4147, 0.8571], [10.5366, 1.1868, 4.3172], [8.45, 2.4123, 6.0744], [10.5309, 1.2147, 9.5261], [8.4188, 2.4274, 11.2582], [10.5398, 1.2097, 14.7025], [6.3194, 6.0988, 0.865], [8.3336, 4.8063, 4.3105], [6.3097, 6.0774, 6.0657], [8.4166, 4.8573, 9.5151], [6.3165, 6.0802, 11.2465], [8.4246, 4.8666, 14.7141], [4.2109, 9.7291, 0.8527], [6.3225, 8.5325, 4.3206], [4.223, 9.7256, 6.0687], [6.3214, 8.508, 9.5126], [4.2129, 9.727, 11.2537], [6.3262, 8.5174, 14.7057], [2.1349, 3.6165, 2.6536]]}}}}, "for reference, copper's vacancy, calculated alike": {"migration barrier, eV": {"r²SCAN": 0.81, "PBEsol": 0.82, "RPBE": 0.69}, "activation energy, with its formation, eV": {"r²SCAN": 1.96, "PBEsol": 2.07, "RPBE": 1.68}}, "doubts": ["Some of these results are doubtful; see the notes after them."], "notes_on_the_results": {"doubts": ["The potential's search left paths untried or unsettled that might be lower."]}, "run_times": ["r²SCAN relaxation of the crystal, and its stresses in each functional, in our DFT code (5 atoms): 61 s on 16 vCPUs (AMD EPYC).", "r²SCAN relaxation in our DFT code (135 atoms): 9 s on one H200.", "r²SCAN single point, with a search for lower electronic states, in our DFT code (135 atoms): 25 s on one H200.", "PBEsol single point, with a search for lower electronic states, in our DFT code (135 atoms): 12 s on one H200.", "RPBE single point, with a search for lower electronic states, in our DFT code (135 atoms): 14 s on one H200.", "r²SCAN vibrations in our DFT code, 2 runs (135 atoms): 17 to 21 s each on one H200.", "search for forms and paths on a learned potential (134 atoms): 5,270 s on 16 vCPUs (Intel Xeon).", "r²SCAN single points on proposed structures in our DFT code, 11 runs (134 atoms): 10 to 28 s each on one H100.", "r²SCAN relaxation in our DFT code, 9 runs (134 atoms): 11 to 16 s each on one H100.", "r²SCAN climbing-image elastic band in our DFT code, 9 runs (134 atoms): 27 to 61 s each on one H100.", "r²SCAN relaxation in our DFT code (134 atoms): 323 s on 16 vCPUs (Intel Xeon).", "r²SCAN climbing-image elastic band in our DFT code, 4 runs (134 atoms): 603 to 1,469 s each on 16 vCPUs (AMD EPYC, AMD EPYC 9755, Intel Xeon 6975P-C).", "r²SCAN single point, with a search for lower electronic states, in our DFT code, 21 runs (134 atoms): 392 to 1,834 s each on 16 vCPUs (AMD EPYC, AMD EPYC 9755, Intel Xeon, Intel Xeon 6975P-C).", "PBEsol single point, with a search for lower electronic states, in our DFT code, 21 runs (134 atoms): 110 to 479 s each on 16 vCPUs (AMD EPYC, AMD EPYC 9755, AMD EPYC 9R45, Intel Xeon, Intel Xeon 6975P-C).", "RPBE single point, with a search for lower electronic states, in our DFT code, 21 runs (134 atoms): 119 to 796 s each on 16 vCPUs (AMD EPYC, AMD EPYC 9755, AMD EPYC 9R45, Intel Xeon, Intel Xeon 6975P-C).", "r²SCAN vibrations, for some of the atoms, in our DFT code, 10 runs (134 atoms): 158 to 248 s each on one H100.", "r²SCAN vibrations, for some of the atoms, in our DFT code, 16 runs (134 atoms): 5,619 to 13,474 s each on 16 vCPUs (AMD EPYC, Intel Xeon, Intel Xeon 6975P-C).", "search for forms and paths on a learned potential (134 atoms): 3,919 s on 32 vCPUs (AMD EPYC)."]}